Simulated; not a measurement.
{"material": "amorphous Mg₅₉Si₄₁ oxide", "family": "silicate, aluminate and oxynitride glasses", "design": {"Al": 0, "Mg": 59, "Sr": 0, "La": 0, "Y": 0, "Sc": 0, "Ta": 0, "Ti": 0, "nitrogen": 0}, "nominal_atomic_percent": {"Mg": 24.48, "Si": 17.01, "O": 58.51}, "method": "One small cell of this glass, which a learned potential quenched from the melt. r²SCAN in the DFT code relaxed the atoms without spin, in a cell whose volume the potential had set, and HSE06 was run on the result. A gap lies between a cell's highest filled and lowest empty levels at Γ, so tail and defect states count. The formation energy is from the elements' crystals and O₂ and N₂ molecules, with no correction. The quench is many orders of magnitude faster than any real melt's, and the glass has no hydrogen or pores, so a deposited film may be denser or lighter. This composition may crystallise or unmix when it is really melted.", "check_against_measurements": "None of these values has been checked against measurements.", "atoms_in_the_cell": {"Mg": 20, "O": 48, "Si": 14}, "shows_crystalline_order": false, "formation_energy_ev_per_atom": -2.928, "r2scan_gap_ev": 4.395, "hse06_gap_ev": 5.498, "relaxation": {"converged": true, "steps": 4, "energy_change_ev": -0.064, "largest_force_left_ev_per_angstrom": 0.032}, "structure_from_the_learned_potential": {"cubic_cell_side_angstrom": 10.01, "positions_angstrom": {"Mg": [[3.347, 4.74, 5.049], [7.976, 5.069, 3.136], [4.797, 6.513, 8.021], [7.282, 8.507, 2.88], [1.488, 5.564, 7.751], [9.466, 9.272, 1.506], [6.259, 0.498, 5.385], [1.936, 6.715, 3.022], [3.529, 8.235, 4.797], [0.505, 8.901, 8.897], [4.081, 2.311, 2.062], [3.04, 6.912, 0.359], [5.183, 5.878, 3.047], [6.392, 2.587, 8.162], [8.148, 2.823, 5.5], [7.817, 5.265, 8.334], [1.387, 4.098, 1.571], [3.338, 1.651, 7.647], [5.435, 0.181, 0.444], [0.783, 1.62, 9.363]], "O": [[3.134, 3.605, 0.95], [0.337, 2.544, 4.608], [4.054, 8.119, 9.18], [3.563, 0.643, 1.117], [5.856, 1.67, 1.759], [1.551, 7.923, 4.55], [6.645, 0.751, 8.994], [4.778, 1.678, 6.28], [7.082, 1.834, 4.178], [4.581, 2.86, 8.814], [7.756, 3.544, 9.394], [0.096, 2.912, 0.655], [1.328, 4.758, 3.394], [1.013, 0.034, 0.595], [6.932, 6.501, 2.243], [1.34, 6.017, 0.965], [9.759, 5.618, 8.755], [3.783, 2.831, 3.998], [7.634, 1.325, 6.729], [8.067, 0.363, 2.227], [9.32, 8.143, 3.139], [2.392, 0.011, 8.116], [9.009, 4.591, 4.752], [7.074, 3.998, 6.811], [8.969, 5.181, 1.173], [0.029, 0.014, 4.931], [6.223, 8.54, 1.107], [6.342, 4.941, 4.335], [1.523, 4.639, 5.971], [6.48, 6.361, 9.348], [9.464, 7.79, 0.218], [7.575, 8.803, 7.456], [2.348, 1.231, 5.515], [6.858, 8.628, 4.87], [2.066, 2.911, 8.582], [3.653, 6.394, 4.003], [2.471, 8.308, 1.893], [9.191, 7.666, 5.751], [3.222, 5.291, 8.845], [1.716, 7.545, 8.186], [4.418, 0.078, 4.303], [4.712, 5.174, 6.448], [1.677, 0.749, 2.981], [3.898, 8.084, 6.684], [7.943, 3.159, 2.127], [9.359, 0.433, 8.59], [4.655, 6.27, 1.222], [6.964, 6.48, 6.538]], "Si": [[7.63, 7.919, 6.105], [6.099, 6.939, 0.822], [3.035, 8.537, 7.972], [6.228, 5.09, 5.927], [9.89, 6.249, 0.249], [7.849, 0.327, 8.008], [2.278, 9.877, 1.645], [3.311, 3.716, 9.335], [0.035, 8.411, 4.569], [3.89, 1.487, 4.922], [0.562, 4.215, 4.722], [1.1, 1.114, 4.467], [8.655, 3.592, 0.696], [7.222, 1.696, 2.58]]}}, "structure_relaxed_by_dft": {"cubic_cell_side_angstrom": 10.01, "positions_angstrom": {"Mg": [[3.361, 4.723, 5.051], [7.978, 5.082, 3.14], [4.839, 6.538, 8.015], [7.285, 8.511, 2.878], [1.498, 5.575, 7.744], [9.473, 9.288, 1.507], [6.256, 0.512, 5.379], [1.935, 6.708, 3.002], [3.51, 8.23, 4.784], [0.532, 8.925, 8.889], [4.084, 2.284, 2.062], [3.046, 6.921, 0.324], [5.175, 5.885, 3.04], [6.396, 2.597, 8.194], [8.128, 2.825, 5.487], [7.817, 5.279, 8.364], [1.399, 4.095, 1.564], [3.332, 1.649, 7.646], [5.443, 0.158, 0.452], [0.766, 1.649, 9.378]], "O": [[3.147, 3.594, 0.948], [0.336, 2.524, 4.595], [4.094, 8.123, 9.165], [3.569, 0.629, 1.125], [5.868, 1.68, 1.742], [1.531, 7.897, 4.551], [6.652, 0.746, 9.005], [4.755, 1.647, 6.263], [7.055, 1.859, 4.17], [4.58, 2.868, 8.799], [7.744, 3.563, 9.42], [0.085, 2.939, 0.663], [1.325, 4.738, 3.387], [1.023, 0.057, 0.594], [6.915, 6.493, 2.251], [1.351, 6.009, 0.956], [9.769, 5.609, 8.758], [3.771, 2.809, 3.998], [7.617, 1.354, 6.745], [8.087, 0.389, 2.236], [9.307, 8.127, 3.13], [2.413, 10.003, 8.115], [9.022, 4.577, 4.753], [7.092, 4.026, 6.82], [8.962, 5.219, 1.179], [10.004, 9.999, 4.937], [6.247, 8.543, 1.12], [6.337, 4.954, 4.349], [1.53, 4.618, 5.958], [6.489, 6.37, 9.366], [9.489, 7.803, 0.21], [7.58, 8.824, 7.447], [2.337, 1.186, 5.511], [6.869, 8.653, 4.87], [2.067, 2.909, 8.588], [3.638, 6.369, 4.0], [2.466, 8.293, 1.883], [9.169, 7.628, 5.73], [3.222, 5.293, 8.856], [1.741, 7.537, 8.221], [4.409, 0.069, 4.273], [4.713, 5.162, 6.464], [1.67, 0.696, 2.999], [3.894, 8.062, 6.669], [7.942, 3.188, 2.143], [9.361, 0.448, 8.572], [4.648, 6.298, 1.225], [6.916, 6.513, 6.559]], "Si": [[7.618, 7.929, 6.105], [6.094, 6.95, 0.832], [3.058, 8.524, 7.969], [6.225, 5.098, 5.942], [9.906, 6.257, 0.243], [7.848, 0.34, 8.005], [2.276, 9.867, 1.646], [3.315, 3.718, 9.33], [0.019, 8.391, 4.56], [3.869, 1.456, 4.911], [0.573, 4.191, 4.711], [1.084, 1.08, 4.472], [8.647, 3.63, 0.714], [7.228, 1.713, 2.575]]}}, "run_times": ["a learned potential's quench at 7 K/ps in LAMMPS, 4 melts to a run, 4 runs (400 atoms): 3,499 to 4,893 s each on 4 vCPUs (AMD EPYC).", "a learned potential's quench of 6 small cells in LAMMPS (82 atoms): 333 s on 4 vCPUs (AMD EPYC).", "r²SCAN relaxation, 6 runs (82 atoms): 9 to 29 s each on 16 vCPUs (AMD EPYC, Intel Xeon).", "r²SCAN single point, 6 runs (82 atoms): 4 to 10 s each on 16 vCPUs (AMD EPYC, Intel Xeon).", "HSE06 single point, 6 runs (82 atoms): 12 to 24 s each on 16 vCPUs (AMD EPYC, Intel Xeon)."]}